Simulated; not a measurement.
{"reaction": "CrO2Cl2 + H2 → CrH(O)(OH)Cl2", "what": "Addition in the gas: the H–H bond of H2 adds across Cr=O, with H going to Cr.", "about": "One reaction of two uncharged molecules in the gas. The first is a precursor for atomic layer or chemical vapour deposition, a fragment of one or the product of its earlier exchanges, and the other a co-reactant, etchant, by-product or radical that it may meet. Such reactions run where doses overlap, and are only analogues of those on a surface. The reaction was listed by rule, so the same pair may react faster in another way, and its molecules may never have been made. Each is taken as a monomer, though some, such as BH3 and many of Al's, dimerise. Formulas show which atoms are joined, and no multiple bonds.", "method": {"program": "PySCF 2.15.1, in Gaussian basis sets with density fitting. Elements beyond Kr have scalar-relativistic core potentials, and lighter ones no relativity.", "search": "The learned potential OrbMol-v2 searched each molecule's shapes, conformers and spins. It sought the path from random guesses with the bonds half made, and by drawing the free molecules together, and followed each saddle down on both sides. Isomers of one complex are taken to interconvert freely.", "structures": "The lowest few forms of each molecule and the lowest path's saddles were relaxed in ωB97X-D3(BJ), in def2-TZVP with def2-SVP on C and H. So were that path's intermediates, and the reactants' complex and the deepest one where the potential binds them by over 34 kJ/mol, in one whole spin. That functional also gave the harmonic vibrations (by finite differences), the dipoles, the Mayer bond orders and the Hirshfeld charges, whose free atoms are spherical, spin-restricted Hartree–Fock ones."}, "no_result": "No minimum was found in which CrH(O)(OH)Cl2 stays as it's written. In ωB97X-D3(BJ) the lowest of its 3 starts relaxed to a form in which a new H–O bond has formed and a ligand has left the Cr. So no path was sought.", "run_times": ["search over shapes, conformers and spins, with the learned potential OrbMol-v2, 3 runs (2 to 7 atoms): 12 to 31 s each on 4 vCPUs (AMD EPYC, Intel Xeon).", "ωB97X-D3(BJ) relaxations and vibrations, and single points in four functionals, in PySCF, 3 runs (5 to 7 atoms): 191 to 1,545 s each on 8 vCPUs (AMD EPYC, Intel Xeon).", "ωB97X-D3(BJ) relaxations and vibrations, and single points in four functionals, in PySCF (2 atoms): 8 s on 4 vCPUs (AMD EPYC)."]}